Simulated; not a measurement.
{"reaction": "IrH(CO)4 + SiF2 → Ir(SiHF2)(CO)4", "what": "Insertion in the gas: SiF2 inserts into the Ir–H bond.", "about": "One reaction of two uncharged molecules in the gas. The first is a precursor for atomic layer or chemical vapour deposition, a fragment of one or the product of its earlier exchanges, and the other a co-reactant, etchant, by-product or radical that it may meet. Such reactions run where doses overlap, and are only analogues of those on a surface. The reaction was listed by rule, so the same pair may react faster in another way, and its molecules may never have been made. Each is taken as a monomer, though some, such as BH3 and many of Al's, dimerise. Formulas show which atoms are joined, and no multiple bonds.", "method": {"program": "PySCF 2.15.1, in Gaussian basis sets with density fitting. Elements beyond Kr have scalar-relativistic core potentials, and lighter ones no relativity.", "search": "The learned potential OrbMol-v2 searched each molecule's shapes, conformers and spins. It sought the path from random guesses with the bonds half made, and by drawing the free molecules together, and followed each saddle down on both sides. Isomers of one complex are taken to interconvert freely.", "structures": "The lowest few forms of each molecule and the lowest path's saddles were relaxed in ωB97X-D3(BJ), in def2-TZVP with def2-SVP on C and H. So were that path's intermediates, and the reactants' complex and the deepest one where the potential binds them by over 34 kJ/mol, in one whole spin. That functional also gave the harmonic vibrations (by finite differences), the dipoles, the Mayer bond orders and the Hirshfeld charges, whose free atoms are spherical, spin-restricted Hartree–Fock ones.", "energies": "Single points on those structures in def2-TZVPD, with no counterpoise correction. ωB97M-V is the main method, and each molecule has the spin that is lowest in it. Open shells are unrestricted, and so is a singlet saddle, pair's complex or molecule with a partly filled d shell, where ωB97X-D3(BJ) finds that lower. Those states were tested for stability only in that functional, from which the others start. The d⁰ molecules of Cr, Ru and Os were tested too, unless a doubt says otherwise, but are taken as open shells only where all four functionals prefer that by 8 kJ/mol or more, since exact exchange favours it. Other singlet molecules are restricted and untested. r²SCAN has no exact exchange, and usually puts barriers too low. Spin–orbit coupling is left out, but for the levels of free O, OH and halogen atoms, which are from separate first-order PBE0 runs in our DFT code.", "CCSD(T)": "On restricted Hartree–Fock orbitals with a frozen core, in def2-TZVPP, plus MP2's change on going to def2-QZVPP. It isn't extrapolated to a complete basis. Transition metals' outer s and p shells, and the d shells of Ga to Br and In to I, are correlated in these valence bases with no counterpoise correction, which overbinds their saddles and complexes (by up to 26 kJ/mol, or 39%, in a few tests in MP2).", "thermal_terms": "Ideal gases at 1 bar, of rigid rotors with unscaled harmonic vibrations, each in one conformer. The entropy of modes under about 100 cm⁻¹ is damped by Grimme's formula. All the methods share these terms."}, "known_errors": ["Against measurements on small molecules, ωB97M-V missed three of our five marks. Its reaction enthalpies are off by 7 kJ/mol on average (8%) in 27 cases with no transition metal, which passed, and by 20 (24%) in 14 with one, which missed. Its 16 rates of abstraction are off threefold on average, which passed. Its 12 other rates are off twentyfold, and their changes between like cases by 106%, which missed. The worst are its only two of transition metals: Ti(NMe2)4 with NH3 is ten million times too slow, for no known reason, and Fe(CO)4 with H2, which changes spin, 20,000 times too fast. Its 20 activation energies are off by 7 kJ/mol (42%), which missed. In that order CCSD(T), which lacks that Ti case, is off by 6%, 16%, elevenfold, eightfold and 21%. Four more cases have no calculated rate. Nearly all the rates are of silanes and germanes, and none is of Mo, W, Ru, Rh or Ir, nor of an exchange between centres, a silylation, an addition to an oxo or a transfer of O.", "In 47 random cases with a rate, most of them small, a separate search from other random starts gave one over ten times higher in 1 (2%), by 300,000 times, and over ten times lower in 2.", "DFT refines only the potential's lowest saddle for a stage, unless that fails. "], "molecules": {"IrH(CO)4": {"spin": "singlet", "reacting_bonds": ["Ir–H 1.62 Å, order 0.76"], "charges_e": ["Ir -0.02"], "dipole_D": 0.79, "symmetry_number": 3}, "SiF2": {"spin": "singlet", "dipole_D": 1.09, "symmetry_number": 2}, "Ir(SiHF2)(CO)4": {"spin": "singlet", "reacting_bonds": ["Ir–Si 2.39 Å, order 0.80", "Si–H 1.48 Å, order 0.93"], "charges_e": ["Ir -0.03", "Si +0.35"], "dipole_D": 3.09, "symmetry_number": 1}}, "the_parted_bond_in_the_product": "Ir–H 3.32 Å, order 0.02", "reaction_enthalpy_at_298_K_kJ_mol": {"ωB97M-V": -167.7, "PW6B95-D3(BJ)": -174.8, "PBE0-D3(BJ)": -187.6, "r²SCAN-D4": -193.4, "CCSD(T)": -180.2, "range": "25.7 kJ/mol, 14% of their mean size", "signs": "agree"}, "of_which_zero_point_kJ_mol": 7.8, "reaction_entropy_at_298_K_J_mol_K": -164.9, "ωB97M-V_reaction_free_energy_at_1_bar_kJ_mol": {"100 °C": -105.4, "200 °C": -87.9, "300 °C": -70.4, "400 °C": -53.0}, "paths": [{"whole_spin": "singlet", "tries": 192, "path": "The lowest found, which DFT didn't confirm whole, so it has no rate. A lower one may exist.", "stages": [{"no_saddle_in_DFT": "The potential has one between the reactants' complex and the product. DFT converged one from it, but its descents didn't reach those minima.", "electronic_energy_of_the_potentials_saddle_over_the_free_reactants_kJ_mol": {"ωB97M-V": 175.4, "PW6B95-D3(BJ)": 151.5, "PBE0-D3(BJ)": 148.2, "r²SCAN-D4": 145.9, "range": "29.5 kJ/mol, 19% of their mean size", "signs": "agree"}}], "lowest_complexes_found": [{"what": "the reactants' complex", "enthalpy_over_the_free_reactants_at_298_K_kJ_mol": {"ωB97M-V": -12.0, "PW6B95-D3(BJ)": -13.6, "PBE0-D3(BJ)": -14.4, "r²SCAN-D4": -13.9, "range": "2.4 kJ/mol, 18% of their mean size", "signs": "agree"}, "entropy_at_298_K_J_mol_K": -154.0, "parting": ["Ir–H 1.62 Å, order 0.76"], "forming": ["Ir–Si 3.16 Å, order 0.18", "Si–H 3.72 Å, order 0.00"], "charge_on_the_first_reactants_atoms_e": 0.23}]}], "run_times": ["search over shapes, conformers and spins, with the learned potential OrbMol-v2, 3 runs (3 to 13 atoms): 10 to 90 s each on 4 vCPUs (AMD EPYC).", "ωB97X-D3(BJ) relaxations and vibrations, and single points in four functionals, in PySCF (10 atoms): 663 s on 8 vCPUs (AMD EPYC).", "ωB97X-D3(BJ) relaxations and vibrations, and single points in four functionals, in PySCF (3 atoms): 40 s on 4 vCPUs (AMD EPYC).", "ωB97X-D3(BJ) relaxations and vibrations, and single points in four functionals, in PySCF (13 atoms): 1,395 s on 16 vCPUs (AMD EPYC).", "search for a reaction's path, with the learned potential OrbMol-v2, 2 runs (13 atoms): 284 to 575 s each on 16 vCPUs (AMD EPYC).", "ωB97X-D3(BJ) saddle search and vibrations, and single points in four functionals, in PySCF (13 atoms): 5,494 s on 16 vCPUs (AMD EPYC).", "ωB97X-D3(BJ) relaxation of a complex, its vibrations, and single points in four functionals, in PySCF (13 atoms): 1,125 s on 16 vCPUs (AMD EPYC).", "CCSD(T) in a triple-zeta basis, and MP2 in that and a quadruple-zeta one, in PySCF (10 atoms): 3,558 s on 16 vCPUs (AMD EPYC).", "CCSD(T) in a triple-zeta basis, and MP2 in that and a quadruple-zeta one, in PySCF (3 atoms): 43 s on 4 vCPUs (AMD EPYC).", "CCSD(T) in a triple-zeta basis, and MP2 in that and a quadruple-zeta one, in PySCF (13 atoms): 6,237 s on 32 vCPUs (AMD EPYC)."]}